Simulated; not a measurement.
{"material": "amorphous Si₉₅Al₅ oxide", "family": "silicate, aluminate and oxynitride glasses", "design": {"Al": 5, "Mg": 0, "Sr": 0, "La": 0, "Y": 0, "Sc": 0, "Ta": 0, "Ti": 0, "nitrogen": 0}, "nominal_atomic_percent": {"Si": 31.93, "Al": 1.68, "O": 66.39}, "method": "One small cell of this glass, which a learned potential quenched from the melt. r²SCAN in the DFT code relaxed the atoms without spin, in a cell whose volume the potential had set, and HSE06 was run on the result. A gap lies between a cell's highest filled and lowest empty levels at Γ, so tail and defect states count. The formation energy is from the elements' crystals and O₂ and N₂ molecules, with no correction. The quench is many orders of magnitude faster than any real melt's, and the glass has no hydrogen or pores, so a deposited film may be denser or lighter. This composition may crystallise or unmix when it is really melted.", "check_against_measurements": "None of these values has been checked against measurements.", "atoms_in_the_cell": {"Al": 2, "O": 53, "Si": 25}, "shows_crystalline_order": false, "formation_energy_ev_per_atom": -2.901, "r2scan_gap_ev": 5.195, "hse06_gap_ev": 6.341, "relaxation": {"converged": true, "steps": 6, "energy_change_ev": -0.072, "largest_force_left_ev_per_angstrom": 0.038}, "structure_from_the_learned_potential": {"cubic_cell_side_angstrom": 10.612, "positions_angstrom": {"Al": [[4.582, 9.907, 5.707], [2.113, 0.6, 4.677]], "O": [[9.879, 0.484, 7.687], [9.401, 4.981, 10.423], [2.034, 7.847, 8.222], [1.873, 2.137, 7.903], [0.689, 4.312, 8.776], [8.55, 9.507, 1.787], [4.232, 1.316, 2.015], [7.753, 9.549, 7.916], [2.844, 10.366, 8.588], [10.57, 0.956, 1.908], [9.37, 10.011, 9.968], [1.981, 2.423, 1.12], [4.11, 8.759, 6.905], [6.178, 3.394, 9.152], [2.371, 2.003, 3.711], [6.954, 2.54, 6.746], [1.212, 4.799, 4.125], [5.75, 5.318, 2.963], [2.162, 4.38, 6.585], [6.294, 9.81, 5.689], [6.822, 7.67, 2.633], [10.158, 7.429, 7.741], [7.109, 4.749, 5.338], [9.212, 5.434, 6.565], [3.972, 10.176, 4.068], [10.457, 3.571, 2.243], [8.799, 3.44, 8.431], [7.937, 6.406, 8.743], [9.151, 7.485, 0.196], [3.713, 3.87, 2.458], [5.197, 3.288, 4.588], [6.175, 10.289, 2.67], [4.781, 6.946, 1.11], [9.283, 5.553, 3.804], [1.525, 6.785, 5.849], [0.389, 9.052, 1.211], [7.681, 1.231, 9.036], [1.501, 9.94, 3.52], [4.184, 8.367, 9.578], [7.827, 7.62, 6.325], [0.571, 0.94, 5.418], [4.441, 1.833, 8.103], [7.118, 5.874, 0.681], [3.622, 5.465, 4.625], [9.547, 3.443, 4.834], [3.941, 9.407, 1.474], [3.28, 0.594, 6.135], [8.942, 9.93, 5.561], [0.753, 9.228, 6.372], [10.287, 2.533, 10.446], [5.045, 4.248, 6.996], [3.361, 4.062, 8.932], [6.313, 8.976, 0.435]], "Si": [[10.332, 10.498, 6.231], [6.131, 6.398, 1.854], [0.625, 10.189, 2.286], [6.995, 9.126, 1.933], [4.554, 10.452, 2.584], [8.679, 0.019, 8.666], [9.95, 3.805, 9.491], [6.083, 3.652, 5.904], [3.061, 1.074, 7.699], [4.549, 4.509, 3.676], [8.695, 4.825, 5.179], [1.995, 3.757, 8.047], [3.072, 2.404, 2.345], [7.648, 9.251, 6.305], [4.756, 8.429, 0.447], [8.359, 6.185, 10.307], [2.144, 5.375, 5.32], [7.407, 2.65, 8.337], [3.329, 8.822, 8.292], [0.961, 7.774, 7.015], [0.373, 2.41, 1.269], [8.733, 6.752, 7.361], [10.378, 4.29, 3.668], [4.746, 3.421, 8.37], [9.49, 8.985, 0.56]]}}, "structure_relaxed_by_dft": {"cubic_cell_side_angstrom": 10.612, "positions_angstrom": {"Al": [[4.574, 9.883, 5.686], [2.119, 0.583, 4.677]], "O": [[9.872, 0.47, 7.665], [9.413, 4.991, 10.434], [2.022, 7.856, 8.244], [1.882, 2.13, 7.892], [0.694, 4.31, 8.77], [8.539, 9.524, 1.783], [4.22, 1.308, 2.014], [7.731, 9.561, 7.877], [2.862, 10.366, 8.593], [10.61, 0.96, 1.902], [9.346, 10.001, 9.946], [2.0, 2.452, 1.134], [4.099, 8.747, 6.898], [6.18, 3.398, 9.165], [2.356, 1.991, 3.709], [6.959, 2.555, 6.763], [1.222, 4.795, 4.138], [5.747, 5.336, 2.973], [2.173, 4.37, 6.579], [6.29, 9.788, 5.631], [6.83, 7.67, 2.617], [10.14, 7.476, 7.727], [7.121, 4.751, 5.328], [9.225, 5.452, 6.577], [3.937, 10.178, 4.051], [10.452, 3.563, 2.276], [8.799, 3.444, 8.448], [7.94, 6.411, 8.742], [9.126, 7.492, 0.2], [3.719, 3.875, 2.479], [5.191, 3.311, 4.611], [6.163, 10.275, 2.685], [4.784, 6.935, 1.098], [9.295, 5.545, 3.822], [1.516, 6.777, 5.877], [0.358, 9.054, 1.198], [7.677, 1.227, 9.036], [1.472, 9.913, 3.518], [4.187, 8.353, 9.567], [7.813, 7.609, 6.312], [0.559, 0.933, 5.399], [4.455, 1.846, 8.079], [7.114, 5.855, 0.679], [3.622, 5.481, 4.638], [9.571, 3.454, 4.879], [3.953, 9.402, 1.459], [3.288, 0.583, 6.137], [8.95, 9.896, 5.552], [0.793, 9.245, 6.364], [10.305, 2.549, 10.463], [5.068, 4.267, 7.015], [3.364, 4.049, 8.935], [6.31, 8.957, 0.431]], "Si": [[10.333, 10.485, 6.212], [6.13, 6.405, 1.848], [0.618, 10.178, 2.277], [6.984, 9.127, 1.921], [4.551, 10.445, 2.572], [8.665, 0.014, 8.633], [9.96, 3.808, 9.501], [6.092, 3.667, 5.917], [3.079, 1.071, 7.698], [4.551, 4.524, 3.692], [8.708, 4.827, 5.195], [2.007, 3.746, 8.047], [3.08, 2.407, 2.364], [7.635, 9.238, 6.277], [4.753, 8.415, 0.432], [8.345, 6.182, 10.303], [2.143, 5.384, 5.328], [7.401, 2.652, 8.354], [3.323, 8.819, 8.29], [0.96, 7.787, 7.027], [0.397, 2.428, 1.289], [8.728, 6.771, 7.362], [10.381, 4.286, 3.7], [4.754, 3.429, 8.375], [9.459, 8.991, 0.548]]}}, "run_times": ["a learned potential's quench at 7 K/ps in LAMMPS, 4 melts to a run, 4 runs (399 to 401 atoms): 2,878 to 3,019 s each on 4 vCPUs (Intel Xeon).", "a learned potential's quench of 6 small cells in LAMMPS (80 atoms): 178 s on 4 vCPUs (Intel Xeon).", "r²SCAN relaxation, 6 runs (80 atoms): 15 to 34 s each on 16 vCPUs (AMD EPYC).", "r²SCAN single point, 6 runs (80 atoms): 5 to 7 s each on 16 vCPUs (AMD EPYC).", "HSE06 single point, 6 runs (80 atoms): 11 to 37 s each on 16 vCPUs (AMD EPYC, Intel Xeon)."]}